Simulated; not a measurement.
{"reaction": "Ni(PF3)3 + CH4 → NiH(CH3)(PF3)3", "what": "Oxidative addition in the gas: the metal inserts into the C–H bond of CH4.", "about": "One reaction of two uncharged molecules in the gas. The first is a precursor for atomic layer or chemical vapour deposition, a fragment of one or the product of its earlier exchanges, and the other a co-reactant, etchant, by-product or radical that it may meet. Such reactions run where doses overlap, and are only analogues of those on a surface. The reaction was listed by rule, so the same pair may react faster in another way, and its molecules may never have been made. Each is taken as a monomer, though some, such as BH3 and many of Al's, dimerise. Formulas show which atoms are joined, and no multiple bonds.", "method": {"program": "PySCF 2.15.1, in Gaussian basis sets with density fitting. Elements beyond Kr have scalar-relativistic core potentials, and lighter ones no relativity.", "search": "The learned potential OrbMol-v2 searched each molecule's shapes, conformers and spins. It sought the path from random guesses with the bonds half made, and by drawing the free molecules together, and followed each saddle down on both sides. Isomers of one complex are taken to interconvert freely.", "structures": "The lowest few forms of each molecule and the lowest path's saddles were relaxed in ωB97X-D3(BJ), in def2-TZVP with def2-SVP on C and H. So were that path's intermediates, and the reactants' complex and the deepest one where the potential binds them by over 34 kJ/mol, in one whole spin. That functional also gave the harmonic vibrations (by finite differences), the dipoles, the Mayer bond orders and the Hirshfeld charges, whose free atoms are spherical, spin-restricted Hartree–Fock ones.", "energies": "Single points on those structures in def2-TZVPD, with no counterpoise correction. ωB97M-V is the main method, and each molecule has the spin that is lowest in it. Open shells are unrestricted, and so is a singlet saddle, pair's complex or molecule with a partly filled d shell, where ωB97X-D3(BJ) finds that lower. Those states were tested for stability only in that functional, from which the others start. The d⁰ molecules of Cr, Ru and Os were tested too, unless a doubt says otherwise, but are taken as open shells only where all four functionals prefer that by 8 kJ/mol or more, since exact exchange favours it. Other singlet molecules are restricted and untested. r²SCAN has no exact exchange, and usually puts barriers too low. Spin–orbit coupling is left out, but for the levels of free O, OH and halogen atoms, which are from separate first-order PBE0 runs in our DFT code.", "thermal_terms": "Ideal gases at 1 bar, of rigid rotors with unscaled harmonic vibrations, each in one conformer. The entropy of modes under about 100 cm⁻¹ is damped by Grimme's formula. All the methods share these terms."}, "known_errors": ["Against measurements on small molecules, ωB97M-V missed three of our five marks. Its reaction enthalpies are off by 7 kJ/mol on average (8%) in 27 cases with no transition metal, which passed, and by 20 (24%) in 14 with one, which missed. Its 16 rates of abstraction are off threefold on average, which passed. Its 12 other rates are off twentyfold, and their changes between like cases by 106%, which missed. The worst are its only two of transition metals: Ti(NMe2)4 with NH3 is ten million times too slow, for no known reason, and Fe(CO)4 with H2, which changes spin, 20,000 times too fast. Its 20 activation energies are off by 7 kJ/mol (42%), which missed. In that order CCSD(T), which lacks that Ti case, is off by 6%, 16%, elevenfold, eightfold and 21%. Four more cases have no calculated rate. Nearly all the rates are of silanes and germanes, and none is of Mo, W, Ru, Rh or Ir, nor of an exchange between centres, a silylation, an addition to an oxo or a transfer of O.", "In 47 random cases with a rate, most of them small, a separate search from other random starts gave one over ten times higher in 1 (2%), by 300,000 times, and over ten times lower in 2.", "DFT refines only the potential's lowest saddle for a stage, unless that fails. "], "molecules": {"Ni(PF3)3": {"spin": "singlet", "dipole_D": 0.12, "symmetry_number": 6}, "CH4": {"spin": "singlet", "reacting_bonds": ["C–H 1.10 Å, order 1.00"], "dipole_D": 0.0, "symmetry_number": 12}, "NiH(CH3)(PF3)3": {"spin": "singlet", "reacting_bonds": ["Ni–C 1.99 Å, order 0.80", "Ni–H 1.48 Å, order 0.67"], "charges_e": ["Ni -0.15"], "dipole_D": 0.16, "symmetry_number": 3}}, "the_parted_bond_in_the_product": "C–H 3.48 Å, order 0.08", "reaction_enthalpy_at_298_K_kJ_mol": {"ωB97M-V": 77.7, "PW6B95-D3(BJ)": 90.9, "PBE0-D3(BJ)": 74.7, "r²SCAN-D4": 51.3, "range": "39.6 kJ/mol, 54% of their mean size", "signs": "agree"}, "of_which_zero_point_kJ_mol": 1.1, "reaction_entropy_at_298_K_J_mol_K": -155.8, "ωB97M-V_reaction_free_energy_at_1_bar_kJ_mol": {"100 °C": 135.7, "200 °C": 150.8, "300 °C": 165.7, "400 °C": 180.2}, "paths": [{"whole_spin": "singlet", "tries": 128, "path": "The lowest found, which DFT didn't confirm whole, so it has no rate. A lower one may exist.", "stages": [{"no_saddle_in_DFT": "The potential has one between the reactants' complex and the product. DFT converged no saddle from it.", "electronic_energy_of_the_potentials_saddle_over_the_free_reactants_kJ_mol": {"ωB97M-V": 116.9, "PW6B95-D3(BJ)": 128.5, "PBE0-D3(BJ)": 112.8, "r²SCAN-D4": 90.7, "range": "37.8 kJ/mol, 34% of their mean size", "signs": "agree"}}]}], "doubts": ["Some of these results are doubtful; see the notes after them."], "notes_on_the_results": {"doubts": ["In ωB97X-D3(BJ) NiH(CH3)(PF3)3 has a singlet form at least 116 kJ/mol lower, in which a new C–H bond has formed, so it may not last."]}, "run_times": ["search over shapes, conformers and spins, with the learned potential OrbMol-v2, 3 runs (5 to 18 atoms): 9 to 80 s each on 4 vCPUs (AMD EPYC, Intel Xeon).", "ωB97X-D3(BJ) relaxations and vibrations, and single points in four functionals, in PySCF, 2 runs (13 to 18 atoms): 1,761 to 3,312 s each on 32 vCPUs (AMD EPYC).", "ωB97X-D3(BJ) relaxations and vibrations, and single points in four functionals, in PySCF (5 atoms): 15 s on 4 vCPUs (AMD EPYC).", "search for a reaction's path, with the learned potential OrbMol-v2, 2 runs (18 atoms): 511 to 565 s each on 16 vCPUs (AMD EPYC).", "ωB97X-D3(BJ) saddle search and vibrations, and single points in four functionals, in PySCF (18 atoms): 11,889 s on 32 vCPUs (AMD EPYC)."]}